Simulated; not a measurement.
{"series": "Diffusion of Al along the Σ11 (113)[1-10] symmetric tilt boundary of metals", "what_changes": "the host", "about": "These values are gathered from the members' own records, and the series may have further members that aren't given here. A pair of members is compared in the methods that have both. The methods disagree on it if two put it in opposite orders, each by more than any stated margin, and it's otherwise too close to tell if one is within that margin. Signs are counted likewise. A percentage is null where the mean size is within the margin. Agreement between methods doesn't show that they're right.", "quantities": [{"quantity": "activation energy in the easiest direction, in eV", "methods_and_checks": ["r²SCAN forms and saddles in the DFT code, from a learned potential's search, with the other methods as single points on those structures, scaled to their own lattices. They're at 0 K, with one defect in a small periodic cell. Each activation energy counts from the lowest state in its own cell, so a boundary that binds the mover can have a higher one than the crystal and still carry more. H, B, C, N and O were made to travel only as interstitials. This sort missed its lab check, of activation energies in metals. Differences between guests in one metal were off by 0.41 eV, or 148% of their measured size. Differences between metals' self-diffusion were off by 0.50 eV, or 54% of their measured size. Most guests' measurements are of the triple product, which includes segregation, and were compared with the route's top over the guest in the perfect crystal. The median of three of our higher-energy boundaries stood for a polycrystal. Each was taken in its easiest direction, though a real polycrystal needs the harder ones too."], "members": [{"member": "Cu (fcc)", "r²SCAN": 1.33, "PBEsol": 1.41, "RPBE": 1.12}, {"member": "Mo (bcc)", "r²SCAN": 1.95, "PBEsol": 1.87, "RPBE": 1.79}, {"member": "Rh (fcc)", "r²SCAN": 2.36, "PBEsol": 2.59, "RPBE": 2.19}, {"member": "Ir (fcc)", "r²SCAN": 2.64, "PBEsol": 2.89, "RPBE": 2.46}], "agreement": {"margin": 0.05, "all methods": {"on_each_member's_sign": {"agree": 4, "disagree": 0}, "on_each_pair's_order": {"agree": 6, "disagree": 0}}, "PBEsol against r²SCAN": {"on_each_member's_sign": {"agree": 4, "disagree": 0}, "on_each_pair's_order": {"agree": 6, "disagree": 0}, "mean_difference": 0.12, "mean_absolute_difference_as_percent_of_the_mean_size": 7.7, "mean_absolute_difference_in_changes_between_members_as_percent_of_their_mean_size": 26.3}, "RPBE against r²SCAN": {"on_each_member's_sign": {"agree": 4, "disagree": 0}, "on_each_pair's_order": {"agree": 6, "disagree": 0}, "mean_difference": -0.18, "mean_absolute_difference_as_percent_of_the_mean_size": 8.7, "mean_absolute_difference_in_changes_between_members_as_percent_of_their_mean_size": 3.7}}}, {"quantity": "segregation energy of the lowest state, in eV (negative where it's bound)", "methods_and_checks": ["r²SCAN forms and saddles in the DFT code, from a learned potential's search, with the other methods as single points on those structures, scaled to their own lattices. They're at 0 K, with one defect in a small periodic cell. Each activation energy counts from the lowest state in its own cell, so a boundary that binds the mover can have a higher one than the crystal and still carry more. H, B, C, N and O were made to travel only as interstitials. This sort missed its lab check, of activation energies in metals. Differences between guests in one metal were off by 0.41 eV, or 148% of their measured size. Differences between metals' self-diffusion were off by 0.50 eV, or 54% of their measured size. Most guests' measurements are of the triple product, which includes segregation, and were compared with the route's top over the guest in the perfect crystal. The median of three of our higher-energy boundaries stood for a polycrystal. Each was taken in its easiest direction, though a real polycrystal needs the harder ones too."], "members": [{"member": "Cu (fcc)", "r²SCAN": -0.09, "PBEsol": -0.11, "RPBE": -0.06}, {"member": "Mo (bcc)", "r²SCAN": -0.47, "PBEsol": -0.34, "RPBE": -0.38}, {"member": "Rh (fcc)", "r²SCAN": -0.1, "PBEsol": -0.13, "RPBE": -0.1}, {"member": "Ir (fcc)", "r²SCAN": -0.21, "PBEsol": -0.23, "RPBE": -0.2}], "agreement": {"margin": 0.05, "all methods": {"on_each_member's_sign": {"agree": 4, "disagree": 0}, "on_each_pair's_order": {"agree": 5, "disagree": 0, "too_close_to_tell": 1}}, "PBEsol against r²SCAN": {"on_each_member's_sign": {"agree": 4, "disagree": 0}, "on_each_pair's_order": {"agree": 5, "disagree": 0, "too_close_to_tell": 1}, "mean_difference": 0.015, "mean_absolute_difference_as_percent_of_the_mean_size": 23.0, "mean_absolute_difference_in_changes_between_members_as_percent_of_their_mean_size": 38.4}, "RPBE against r²SCAN": {"on_each_member's_sign": {"agree": 4, "disagree": 0}, "on_each_pair's_order": {"agree": 5, "disagree": 0, "too_close_to_tell": 1}, "mean_difference": 0.0325, "mean_absolute_difference_as_percent_of_the_mean_size": 14.9, "mean_absolute_difference_in_changes_between_members_as_percent_of_their_mean_size": 23.2}}}, {"quantity": "activation energy in the easiest direction less the perfect crystal's, in eV", "methods_and_checks": ["r²SCAN forms and saddles in the DFT code, from a learned potential's search, with the other methods as single points on those structures, scaled to their own lattices. They're at 0 K, with one defect in a small periodic cell. Each activation energy counts from the lowest state in its own cell, so a boundary that binds the mover can have a higher one than the crystal and still carry more. H, B, C, N and O were made to travel only as interstitials. This sort missed its lab check, of activation energies in metals. Differences between guests in one metal were off by 0.41 eV, or 148% of their measured size. Differences between metals' self-diffusion were off by 0.50 eV, or 54% of their measured size. Most guests' measurements are of the triple product, which includes segregation, and were compared with the route's top over the guest in the perfect crystal. The median of three of our higher-energy boundaries stood for a polycrystal. Each was taken in its easiest direction, though a real polycrystal needs the harder ones too."], "members": [{"member": "Cu (fcc)", "r²SCAN": -0.55, "PBEsol": -0.57, "RPBE": -0.51}, {"member": "Mo (bcc)", "r²SCAN": -2.5, "PBEsol": -2.4, "RPBE": -2.19}, {"member": "Rh (fcc)", "r²SCAN": -1.11, "PBEsol": -1.22, "RPBE": -1.02}, {"member": "Ir (fcc)", "r²SCAN": -1.47, "PBEsol": -1.56, "RPBE": -1.39}], "agreement": {"margin": 0.05, "all methods": {"on_each_member's_sign": {"agree": 4, "disagree": 0}, "on_each_pair's_order": {"agree": 6, "disagree": 0}}, "PBEsol against r²SCAN": {"on_each_member's_sign": {"agree": 4, "disagree": 0}, "on_each_pair's_order": {"agree": 6, "disagree": 0}, "mean_difference": -0.03, "mean_absolute_difference_as_percent_of_the_mean_size": 5.7, "mean_absolute_difference_in_changes_between_members_as_percent_of_their_mean_size": 11.3}, "RPBE against r²SCAN": {"on_each_member's_sign": {"agree": 4, "disagree": 0}, "on_each_pair's_order": {"agree": 6, "disagree": 0}, "mean_difference": 0.13, "mean_absolute_difference_as_percent_of_the_mean_size": 9.2, "mean_absolute_difference_in_changes_between_members_as_percent_of_their_mean_size": 13.2}}}, {"quantity": "activation energy of that mover's dilute flux in the easiest direction less the perfect crystal's, in eV (with the segregation energy counted)", "methods_and_checks": ["r²SCAN forms and saddles in the DFT code, from a learned potential's search, with the other methods as single points on those structures, scaled to their own lattices. They're at 0 K, with one defect in a small periodic cell. Each activation energy counts from the lowest state in its own cell, so a boundary that binds the mover can have a higher one than the crystal and still carry more. H, B, C, N and O were made to travel only as interstitials. This sort missed its lab check, of activation energies in metals. Differences between guests in one metal were off by 0.41 eV, or 148% of their measured size. Differences between metals' self-diffusion were off by 0.50 eV, or 54% of their measured size. Most guests' measurements are of the triple product, which includes segregation, and were compared with the route's top over the guest in the perfect crystal. The median of three of our higher-energy boundaries stood for a polycrystal. Each was taken in its easiest direction, though a real polycrystal needs the harder ones too."], "members": [{"member": "Cu (fcc)", "r²SCAN": -0.64, "PBEsol": -0.69, "RPBE": -0.57}, {"member": "Mo (bcc)", "r²SCAN": -2.97, "PBEsol": -2.74, "RPBE": -2.57}, {"member": "Rh (fcc)", "r²SCAN": -1.2, "PBEsol": -1.35, "RPBE": -1.12}, {"member": "Ir (fcc)", "r²SCAN": -1.68, "PBEsol": -1.79, "RPBE": -1.59}], "agreement": {"margin": 0.05, "all methods": {"on_each_member's_sign": {"agree": 4, "disagree": 0}, "on_each_pair's_order": {"agree": 6, "disagree": 0}}, "PBEsol against r²SCAN": {"on_each_member's_sign": {"agree": 4, "disagree": 0}, "on_each_pair's_order": {"agree": 6, "disagree": 0}, "mean_difference": -0.02, "mean_absolute_difference_as_percent_of_the_mean_size": 8.3, "mean_absolute_difference_in_changes_between_members_as_percent_of_their_mean_size": 16.1}, "RPBE against r²SCAN": {"on_each_member's_sign": {"agree": 4, "disagree": 0}, "on_each_pair's_order": {"agree": 6, "disagree": 0}, "mean_difference": 0.16, "mean_absolute_difference_as_percent_of_the_mean_size": 9.9, "mean_absolute_difference_in_changes_between_members_as_percent_of_their_mean_size": 13.4}}}]}